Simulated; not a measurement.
{"material": "Fm-3m Rh(100) on Pnma LaRhO₃(100)", "family": "metals on semiconductors and insulators", "design": {"substrate": "LaRhO3", "film": "Rh", "fit": 1}, "method": "One abrupt interface between two stoichiometric slabs in vacuum, at 0 K, with the film strained to the substrate. Indices are on the axes of each space group's standard setting. Each crystal was relaxed beforehand in r²SCAN+rVV10 in VASP. The learned potential PET-MAD ranked its faces and endings, and with D3 chose the arrangement, and but for magnetic metals and some other magnets set the film's thinning and inner displacements and each slab's far face, which DFT holds as they are. r²SCAN+rVV10 in our DFT code (PAW, 480 eV, dipole correction) relaxed up to 6 Å on each side of the interface, and the same atoms of each slab alone, for up to three pairs of endings. The values are those of the pair with the highest work of separation less the cost of its two cuts, which is the potential's less what the bare slabs gain in DFT. Band edges are those of the unstrained bulk crystals in HSE06, plus any spin–orbit shift from r²SCAN in VASP, lined up by the atoms' potentials in each slab's middle, and followed to the interface along any field there.", "check_against_measurements": {"summary": "The barriers were compared with published measurements on 249 pairs, whatever face was measured and with a pair's two barriers related by its measured gap, and were 0.45 eV off for electrons and 0.53 for holes (root mean square), with the largest misses on wide gaps. Their differences between two substrates under one metal beat predicting none, though for electrons only narrowly without the gaps of over 5 eV, but those between two metals on one substrate didn't: they were 0.44 eV off against 0.38, though 70% of those measured at 0.2 eV or more had the right sign. The works were compared with those of 62 pairs, mostly from liquid drops on ceramics or glass and then raised by 28% (the median by which the solid metals' calculated surface energies exceed their liquids' measured surface tensions), and were 0.76 J/m² too high on average, most of all on nitrides, SiC and diamond, and their differences were worse than predicting none (1.04 against 0.54 J/m²). The dipole is unchecked. Where two metals' barriers were calculated to differ by 0.65 eV or more, the measured difference was typically a third of that, so a ranking of metals is the calculation's, and may not hold in real contacts. The 25 electron barriers that were calculated at 0.6 eV or less, with 1.5 eV or more for holes, were 0.5 eV too low on average. About a fifth of the library was added after this comparison: most of its magnets, ordered alloys and semimetals, every crystal of over 24 atoms, and those with Pr, Nd or a noble gas. Eleven electron barriers with those metals, seven of them Cr's, were then 0.77 eV off, or 0.43 without Cr on BN, which was 2.2 eV too low. Three more were stopped unfinished.", "properties": {"electron barrier": {"bar": "missed, with an error in a change of substrate of 0.63 eV, against a bar of 0.40 and 1.31 for predicting no change", "least_change_taken_as_resolved": "0.65 eV"}, "hole barrier": {"bar": "missed, with an error in a change of substrate of 0.80 eV, against a bar of 0.40 and 1.71 for predicting no change", "least_change_taken_as_resolved": "0.8 eV"}}, "failed": {"a barrier's change between two metals on one substrate": "an error of 0.44 eV, against a bar of 0.40 and 0.38 for predicting no change", "work of separation": "an error in a change of 1.04 J/m², against a bar of 0.45 and 0.54 for predicting no change"}}, "known_limit": "Against measurements of liquid metals on crystals with a gap, this method's works of separation did worse than predicting no change. They are those of ideal, clean faces, and can be many times the measured ones, above all on diamond, SiC and nitrides.", "warnings": ["Nothing tests how far the two crystals would react in time, or whether this interface could be grown. Other faces, endings or oxygen contents can give very different values."], "caution": "Some of these results are doubtful; see the notes after them.", "substrate": {"formula": "LaRhO3", "space_group": "Pnma", "lattice_lengths_A": [5.721, 7.881, 5.514], "face": "(100)", "cells_in_the_ending": 1, "outer_planes_before_relaxing": "O₂, LaO at 0.9 Å, Rh₂O at 1.2 Å, La at 1.5 Å", "on_the_relaxed_bare_face": "each element's outermost atom lies at a depth of 0.0 Å for O, 0.6 Å for La and 1.0 Å for Rh", "hse06_gap_eV": 2.15, "r2scan_rvv10_gap_without_spin_orbit_coupling_eV": 0.87, "spin_orbit_coupling_included": true, "bare_ionisation_energy_eV": 5.56, "bare_electron_affinity_eV": 3.41}, "film": {"formula": "Rh", "space_group": "Fm-3m", "lattice_lengths_A": [3.795, 3.795, 3.795], "face": "(100)", "cells_in_the_ending": 1, "outer_planes_before_relaxing": "Rh, Rh at 1.9 Å", "note": "The lattice lengths are the unstrained crystal's, and the bare levels the strained film's.", "bare_work_function_eV": 5.19}, "fit": "6 cells of Rh(100) on 1 of LaRhO₃(100), with [011] along [001], in 43.5 Å² and 122 atoms; the film is strained by +2.8% and −2.1% in the plane and −0.2% along its normal", "values": {"electron_barrier_eV": 0.71, "hole_barrier_eV": 1.43, "work_of_separation_J_per_m2": 2.79, "shortest_distance_across_A": 1.97, "interface_dipole_eV": 1.06}, "standard_errors": {}, "definitions": {"electron_barrier_eV": "The substrate's conduction edge less the Fermi level.", "hole_barrier_eV": "The Fermi level less the substrate's valence edge.", "work_of_separation_J_per_m2": "The energy to part the interface into two relaxed slabs, with the film still strained.", "shortest_distance_across_A": "The shortest distance between an atom of the substrate and one of the film.", "interface_dipole_eV": "How far joining raises the film's levels against the substrate's, from where a common vacuum level puts them."}, "search": ["the learned potential PET-MAD, with D3's dispersion, relaxed 32 placings of 2 pairs of endings, and has a work of separation of 2.86 J/m² for this one", "LaRhO₃ ends, before relaxing and in one cell of its face, in O₂, LaO at 0.9 Å, Rh₂O at 1.2 Å, La at 1.5 Å"], "other_endings": ["in the same DFT with LaRhO₃ ending in O, O at 0.6 Å, LaO at 1.5 Å, Rh₂O at 1.8 Å (the cut goes through a plane of O₂, and leaves it partly filled, with O), which ranks 0.20 J/m² behind: electron barrier 0.86 eV, hole barrier 1.28 eV, dipole +0.93 eV and work of separation 2.70 J/m², with a bare ionisation energy of 5.54 eV for LaRhO₃ and Rh–O nearest across (its joined cell's furthest atom, of O, moved 1.64 Å; less sure, for a rearranged joined cell, a rearranged bare slab and the start of a reaction or of mixing)"], "bonding": "shortest distance across 1.97 Å (Rh–O, the film's atom first); contacts within 1.17 times their covalent radii and 0.7 Å of both atoms' shortest: Rh–O 11.5 per nm² at 1.97–2.20 Å, Rh–Rh 4.6 per nm² at 2.69 Å", "structure": {"cell_A": [[5.514, 0.0, 0.0], [0.0, 7.881, 0.0], [0.0, 0.0, 48.0]], "symbols": "O O La O Rh Rh O La O O O O La O Rh Rh O La O O O O La O Rh Rh O La O O O O La O Rh Rh O La O O O O La O Rh Rh O La O O O O La O Rh Rh O La O O O O La O Rh Rh O La O O O O La O Rh Rh O La O O Rh Rh Rh Rh Rh Rh Rh Rh Rh Rh Rh Rh Rh Rh Rh Rh Rh Rh Rh Rh Rh Rh Rh Rh Rh Rh Rh Rh Rh Rh Rh Rh Rh Rh Rh Rh Rh Rh Rh Rh Rh Rh", "substrate_atoms": 80, "positions_from_the_learned_potential_A": [[4.57, 3.78, 6.55], [4.58, 0.15, 6.54], [5.46, 5.91, 7.19], [2.37, 1.97, 7.36], [2.92, 0.08, 7.59], [2.91, 3.85, 7.6], [3.23, 5.91, 7.64], [5.48, 1.97, 7.7], [1.1, 4.31, 8.63], [1.1, 7.5, 8.63], [3.77, 3.63, 9.37], [3.77, 0.32, 9.36], [2.62, 5.91, 10.02], [0.52, 1.97, 10.11], [0.0, 0.0, 10.34], [0.0, 3.94, 10.34], [4.97, 5.91, 10.49], [2.8, 1.97, 10.76], [1.66, 4.32, 11.53], [1.66, 7.5, 11.53], [4.44, 3.55, 12.09], [4.44, 0.39, 12.09], [0.08, 5.91, 12.89], [2.22, 1.97, 13.11], [2.76, 0.0, 13.24], [2.76, 3.94, 13.24], [3.29, 5.91, 13.37], [5.43, 1.97, 13.59], [1.08, 4.33, 14.38], [1.08, 7.49, 14.38], [3.83, 3.55, 14.95], [3.83, 0.39, 14.95], [2.67, 5.91, 15.75], [0.54, 1.97, 15.97], [0.0, 0.0, 16.1], [0.0, 3.94, 16.1], [4.98, 5.91, 16.23], [2.84, 1.97, 16.45], [1.68, 4.33, 17.24], [1.68, 7.49, 17.24], [4.44, 3.55, 17.81], [4.44, 0.39, 17.81], [0.08, 5.91, 18.61], [2.22, 1.97, 18.83], [2.76, 0.0, 18.96], [2.76, 3.94, 18.96], [3.29, 5.91, 19.09], [5.43, 1.97, 19.31], [1.08, 4.33, 20.11], [1.08, 7.49, 20.11], [3.83, 3.55, 20.67], [3.83, 0.39, 20.67], [2.67, 5.91, 21.47], [0.54, 1.97, 21.69], [0.0, 0.0, 21.82], [0.0, 3.94, 21.82], [4.98, 5.91, 21.95], [2.84, 1.97, 22.17], [1.68, 4.33, 22.97], [1.68, 7.49, 22.97], [4.42, 3.53, 23.53], [4.42, 0.4, 23.54], [0.07, 5.91, 24.3], [2.17, 1.97, 24.73], [2.71, 7.86, 24.67], [2.71, 3.96, 24.68], [3.28, 5.91, 24.77], [5.35, 1.97, 25.08], [1.05, 4.32, 25.8], [1.06, 7.51, 25.81], [3.71, 3.65, 26.49], [3.71, 0.28, 26.49], [2.55, 5.91, 27.09], [0.27, 1.97, 27.44], [5.31, 7.85, 27.82], [5.31, 3.96, 27.83], [4.73, 5.91, 28.17], [2.6, 1.97, 27.6], [1.53, 4.35, 28.74], [1.54, 7.47, 28.73], [1.69, 3.28, 41.46], [0.3, 4.59, 39.66], [4.44, 5.91, 37.77], [0.3, 4.6, 35.88], [4.43, 5.91, 33.98], [0.28, 4.61, 32.12], [4.43, 5.91, 30.17], [1.69, 0.65, 41.46], [0.3, 1.97, 39.66], [4.44, 3.28, 37.77], [0.3, 1.97, 35.88], [4.44, 3.29, 34.02], [0.28, 1.97, 32.13], [4.45, 3.26, 30.23], [1.69, 5.91, 41.46], [0.3, 7.22, 39.66], [4.44, 0.66, 37.77], [0.3, 7.22, 35.88], [4.44, 0.65, 34.02], [0.28, 7.21, 32.12], [4.45, 0.67, 30.23], [4.44, 3.28, 41.46], [3.06, 4.59, 39.66], [1.68, 5.91, 37.77], [3.06, 4.6, 35.88], [1.69, 5.91, 33.97], [3.09, 4.61, 32.08], [1.7, 5.91, 30.17], [4.44, 0.65, 41.46], [3.06, 1.97, 39.66], [1.68, 3.28, 37.77], [3.06, 1.97, 35.88], [1.68, 3.29, 33.99], [3.1, 1.97, 32.12], [1.69, 3.23, 30.36], [4.44, 5.91, 41.46], [3.06, 7.22, 39.66], [1.68, 0.66, 37.77], [3.06, 7.22, 35.88], [1.68, 0.65, 33.99], [3.09, 7.21, 32.08], [1.69, 0.7, 30.36]], "relaxed_positions_A": [[4.57, 3.78, 6.55], [4.58, 0.15, 6.54], [5.46, 5.91, 7.19], [2.37, 1.97, 7.36], [2.92, 0.08, 7.59], [2.91, 3.85, 7.6], [3.23, 5.91, 7.64], [5.48, 1.97, 7.7], [1.1, 4.31, 8.63], [1.1, 7.5, 8.63], [3.77, 3.63, 9.37], [3.77, 0.32, 9.36], [2.62, 5.91, 10.02], [0.52, 1.97, 10.11], [0.0, 0.0, 10.34], [0.0, 3.94, 10.34], [4.97, 5.91, 10.49], [2.8, 1.97, 10.76], [1.66, 4.32, 11.53], [1.66, 7.5, 11.53], [4.44, 3.55, 12.09], [4.44, 0.39, 12.09], [0.08, 5.91, 12.89], [2.22, 1.97, 13.11], [2.76, 0.0, 13.24], [2.76, 3.94, 13.24], [3.29, 5.91, 13.37], [5.43, 1.97, 13.59], [1.08, 4.33, 14.38], [1.08, 7.49, 14.38], [3.83, 3.55, 14.95], [3.83, 0.39, 14.95], [2.67, 5.91, 15.75], [0.54, 1.97, 15.97], [0.0, 0.0, 16.1], [0.0, 3.94, 16.1], [4.98, 5.91, 16.23], [2.84, 1.97, 16.45], [1.68, 4.33, 17.24], [1.68, 7.49, 17.24], [4.44, 3.55, 17.81], [4.44, 0.39, 17.81], [0.08, 5.91, 18.61], [2.22, 1.97, 18.83], [2.76, 0.0, 18.96], [2.76, 3.94, 18.96], [3.29, 5.91, 19.09], [5.43, 1.97, 19.31], [1.08, 4.33, 20.11], [1.08, 7.49, 20.11], [3.83, 3.55, 20.67], [3.83, 0.39, 20.67], [2.67, 5.91, 21.47], [0.54, 1.97, 21.69], [0.0, 0.0, 21.82], [0.0, 3.94, 21.82], [4.98, 5.91, 21.95], [2.84, 1.97, 22.17], [1.68, 4.33, 22.97], [1.68, 7.49, 22.97], [4.42, 3.55, 23.53], [4.42, 0.39, 23.53], [0.08, 5.91, 24.32], [2.19, 1.97, 24.63], [2.72, 7.86, 24.68], [2.72, 3.96, 24.68], [3.28, 5.91, 24.8], [5.38, 1.97, 25.05], [1.06, 4.33, 25.83], [1.06, 7.49, 25.83], [3.75, 3.63, 26.46], [3.75, 0.31, 26.46], [2.6, 5.91, 27.14], [0.33, 1.97, 27.39], [5.37, 7.86, 27.76], [5.37, 3.96, 27.76], [4.81, 5.91, 28.17], [2.65, 1.97, 27.64], [1.57, 4.31, 28.71], [1.57, 7.51, 28.71], [1.72, 3.28, 41.48], [0.34, 4.59, 39.68], [4.47, 5.91, 37.79], [0.33, 4.6, 35.9], [4.47, 5.91, 34.01], [0.31, 4.61, 32.14], [4.47, 5.91, 30.18], [1.72, 0.65, 41.48], [0.34, 1.97, 39.68], [4.47, 3.28, 37.79], [0.33, 1.97, 35.9], [4.47, 3.28, 34.03], [0.3, 1.97, 32.13], [4.5, 3.29, 30.21], [1.72, 5.91, 41.48], [0.34, 7.22, 39.68], [4.47, 0.66, 37.79], [0.33, 7.22, 35.9], [4.47, 0.65, 34.03], [0.31, 7.21, 32.14], [4.5, 0.65, 30.21], [4.47, 3.28, 41.48], [3.09, 4.59, 39.68], [1.71, 5.91, 37.79], [3.09, 4.6, 35.9], [1.73, 5.91, 33.99], [3.13, 4.61, 32.11], [1.72, 5.91, 30.21], [4.47, 0.65, 41.48], [3.09, 1.97, 39.68], [1.71, 3.28, 37.79], [3.09, 1.97, 35.9], [1.71, 3.28, 33.99], [3.13, 1.97, 32.11], [1.72, 3.24, 30.35], [4.47, 5.91, 41.48], [3.09, 7.22, 39.68], [1.71, 0.66, 37.79], [3.09, 7.22, 35.9], [1.71, 0.65, 33.99], [3.13, 7.21, 32.11], [1.72, 0.7, 30.35]], "largest_force_eV_per_A": 0.022}, "notes_on_the_results": {"warnings": ["Alone, the slab of LaRhO₃ has states deep in its gap, as a face that isn't fully reconstructed does. Its bare levels, the dipole and the work may therefore be far from a real surface's, and so may the line-up where the crystals hardly bond."]}, "run_times": ["structure search with the learned potential PET-MAD and D3 (122 atoms): 234 s on 16 vCPUs (AMD EPYC).", "r²SCAN+rVV10 potentials and edges of a bulk crystal in our DFT code (20 atoms): 6 s on 16 vCPUs (AMD EPYC).", "HSE06 band edges of a bulk crystal in our DFT code (20 atoms): 7 s on 60 vCPUs (AMD EPYC).", "r²SCAN+rVV10 relaxation of a slab in our DFT code, 5 runs (42 to 122 atoms): 95 to 751 s each on 16 vCPUs (AMD EPYC, Intel Xeon).", "r²SCAN+rVV10 single point of a slab in our DFT code, 5 runs (42 to 122 atoms): 100 to 919 s each on 16 vCPUs (Intel Xeon)."]}